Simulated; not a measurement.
{"series": "Adsorption of AlCl3 on hydroxylated (0001) faces of semiconductors, beyond DFT", "what_changes": "the compound", "about": "These values are gathered from the members' own records, and the series may have further members that aren't given here. A pair of members is compared in the methods that have both. The methods disagree on it if two put it in opposite orders, each by more than any stated margin, and it's otherwise too close to tell if one is within that margin. Signs are counted likewise. A percentage is null where the mean size is within the margin. Agreement between methods doesn't show that they're right.", "quantities": [{"quantity": "adsorption energy, in eV", "methods_and_checks": ["Plane-wave PAW DFT, with one adsorbate in a periodic slab's cell. A learned potential proposed the poses, r²SCAN+rVV10 relaxed the best, and the other functionals took its lowest structure, which they relaxed again on metals and left as it was elsewhere, so another form may be lower in them. Each value is for the lowest structure found in which the adsorbate stays whole, counted from the clean slab and the free adsorbate, and is negative for binding. A member that reacted in every start, or in effect in its lowest structure, is missing. Reactions weren't searched for and no barrier was calculated, so a member with no remark on a lower product may be only metastable too. Members can also differ in their cell, as each one's coverage shows, and unlike surfaces in their slab's thickness and in how fully they're ended. The methods beyond DFT are single points on r²SCAN+rVV10's structures. The RPA takes the whole slab and PBEsol's orbitals, and rSE adds renormalised single excitations. A CCSD(T)-corrected value is RPA+rSE's on the slab, or failing that r²SCAN+rVV10's, plus CCSD(T)'s difference from it on a capped cluster."], "members": [{"member": "4H-SiC(0001), with one OH on each top Si atom", "note": "1.0 per nm²; Al bonded to the surface's O at 2.04 Å, hydrogen-bonded; counted from the monomer, though its vapour can be largely dimers; in r²SCAN+rVV10 its class is unchecked against measurements; in RPA+rSE its class is unchecked against measurements", "RPA+rSE": -1.62, "RPA": -1.37, "r²SCAN+rVV10": -1.77, "rev-vdW-DF2": -1.51, "RPBE-D3": -1.25, "HSE06-D3": -1.84, "ωB97M-V": -1.74}, {"member": "GaN(0001), with OH on three in four of the top Ga atoms and H₂O on the rest", "note": "1.0 per nm²; Al bonded to the surface's O at 1.93 Å, hydrogen-bonded, with 1 O–H bond of the slab opened; counted from a metastable form of the clean slab; counted from the monomer, though its vapour can be largely dimers; in r²SCAN+rVV10 its class is unchecked against measurements; in RPA+rSE its class is unchecked against measurements", "RPA+rSE": -2.7, "RPA": -2.56, "r²SCAN+rVV10": -2.95, "rev-vdW-DF2": -2.54, "RPBE-D3": -2.22, "HSE06-D3": -3.05, "ωB97M-V": -2.93}, {"member": "hydroxylated wurtzite ZnO(0001), with 5.6 bridging OH per nm²", "note": "0.9 per nm²; Al bonded to the surface's O at 1.80 Å, with 1 Al–Cl bond much stretched, with 4 Zn–O bonds of the slab opened; counted from the monomer, though its vapour can be largely dimers; the search also met a lower product of a reaction, at -4.99 eV in r²SCAN+rVV10; in r²SCAN+rVV10 its class is unchecked against measurements; its own record has a doubt; in RPA+rSE its class is unchecked against measurements", "RPA+rSE": -3.62, "RPA": -3.65, "r²SCAN+rVV10": -3.95, "rev-vdW-DF2": -3.51, "RPBE-D3": -3.5, "HSE06-D3": -4.16, "ωB97M-V": -3.96}], "agreement": {"margin": 0.05, "all methods": {"on_each_member's_sign": {"agree": 3, "disagree": 0}, "on_each_pair's_order": {"agree": 3, "disagree": 0}}, "RPA against RPA+rSE": {"on_each_member's_sign": {"agree": 3, "disagree": 0}, "on_each_pair's_order": {"agree": 3, "disagree": 0}, "mean_difference": 0.12, "mean_absolute_difference_as_percent_of_the_mean_size": 5.3, "mean_absolute_difference_in_changes_between_members_as_percent_of_their_mean_size": 14.0}, "r²SCAN+rVV10 against RPA+rSE": {"on_each_member's_sign": {"agree": 3, "disagree": 0}, "on_each_pair's_order": {"agree": 3, "disagree": 0}, "mean_difference": -0.243, "mean_absolute_difference_as_percent_of_the_mean_size": 9.2, "mean_absolute_difference_in_changes_between_members_as_percent_of_their_mean_size": 9.0}, "rev-vdW-DF2 against RPA+rSE": {"on_each_member's_sign": {"agree": 3, "disagree": 0}, "on_each_pair's_order": {"agree": 3, "disagree": 0}, "mean_difference": 0.127, "mean_absolute_difference_as_percent_of_the_mean_size": 4.8, "mean_absolute_difference_in_changes_between_members_as_percent_of_their_mean_size": 2.5}, "RPBE-D3 against RPA+rSE": {"on_each_member's_sign": {"agree": 3, "disagree": 0}, "on_each_pair's_order": {"agree": 3, "disagree": 0}, "mean_difference": 0.323, "mean_absolute_difference_as_percent_of_the_mean_size": 12.2, "mean_absolute_difference_in_changes_between_members_as_percent_of_their_mean_size": 18.0}, "HSE06-D3 against RPA+rSE": {"on_each_member's_sign": {"agree": 3, "disagree": 0}, "on_each_pair's_order": {"agree": 3, "disagree": 0}, "mean_difference": -0.37, "mean_absolute_difference_as_percent_of_the_mean_size": 14.0, "mean_absolute_difference_in_changes_between_members_as_percent_of_their_mean_size": 16.0}, "ωB97M-V against RPA+rSE": {"on_each_member's_sign": {"agree": 3, "disagree": 0}, "on_each_pair's_order": {"agree": 3, "disagree": 0}, "mean_difference": -0.23, "mean_absolute_difference_as_percent_of_the_mean_size": 8.7, "mean_absolute_difference_in_changes_between_members_as_percent_of_their_mean_size": 11.0}}}]}